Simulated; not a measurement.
{"property": "how strain changes a point defect's energies", "host": "α-Al2O3", "formula": "Al2O3", "defect": "C on a site of Al paired with N on a site of O", "symbol": "C_Al–N_O", "method": "Plane-wave PAW DFT, in a supercell of 190 sites with one k-point away from Γ, Gaussian smearing of 0.01 eV and no symmetry, at 0 K and without vibrations, dispersion or spin–orbit coupling. Each charge starts from its own lowest site, structure and spin, which a search of many sites, rebonded shapes and random moves had found in r²SCAN and HSE06, without strain and with an older build. HSE06 relaxed the atoms to 0.005 eV/Å without strain, and to 0.01 at each strain of the series. DD-r²SCAN and r²SCAN each moved the atoms again, without strain. Each method has its own lattice and elastic constants, and its cutoff's middle is 510 eV in HSE06, 570 eV in DD-r²SCAN and 570 eV in r²SCAN. DD-r²SCAN is a dielectric-dependent global hybrid on r²SCAN, whose 32.2% of exact exchange is the inverse of r²SCAN's optical permittivity. G₀W₀ gives only the slope of the host's gap, on r²SCAN's orbitals and lattice and among 4×4×4 k-points. Each relaxed cell was searched for lower electronic states. A strained one starts from the unstrained structure and magnetic order, so another form may come lower under strain. Dipoles come from the stress less the perfect supercell's, averaged over the defect's own symmetry. Charged formation energies have Kumagai and Oba's correction, with r²SCAN's static permittivity and its slope in the strain. Their dipoles take the band edge's own slope, in place of the program's estimated offset.", "known_error": "Against measurements, and as a share of their mean size, HSE06 missed the volumes of 12 dopants in Si, Ge, GaAs and diamond by 20% on average, the pressure shifts of 16 levels in Si, Ge, GaAs and InP by 19%, and the traceless dipoles of 6 defects in Si and diamond by 26%, with every clear sign right. Most of those levels' shifts are largely the band's own. No other host was checked, and so no oxide or nitride.", "definitions": "Strain and stress are positive in tension. The conventional cell's a lies along x and its b in the plane of x and y, and tensors are listed as xx, yy, zz, yz, xz and xy. The elastic dipole is minus the formation energy's slope in the strain, with the atoms' chemical potentials fixed. The relaxation volume is that energy's slope in the pressure, where 1 Å³ is 6.24 meV/GPa. It's the crystal's change of volume at a fixed number of sites. An atom's listed neighbours are only its nearest, and may leave out bonds that are over about a tenth longer. A charged defect's values depend on where its electrons go, and have the Fermi level tied to the valence band's top unless they name the conduction band. Where a strain splits either edge, dipoles and slopes take its mean, while the series takes the highest valence state and the lowest conduction one. Under biaxial strain the crystal is a film on the named plane with a free face, and under uniaxial stress a bar along the named direction with free sides, both by linear elasticity. Slopes are for the printed orientation under each equivalent plane or direction. The series takes at each sign the one that lowers the energy most, as if the defect could turn. Each charge is oriented and turned by itself, so the difference of two charges' printed slopes needn't be a level's. The values hold only for the printed form and its copies under the host's symmetry. Any form on an unlike site or along an unlike bond wasn't strained, though it can lie close in energy and have slopes of the other sign.", "notes": ["By the search it can also take the charge -6, -4, -3 and +4, at which it wasn't strained."], "host_crystal": {"space_group": "R-3c", "a_b_c_Å": {"HSE06": [4.753, 4.753, 12.98], "DD-r²SCAN": [4.719, 4.719, 12.89], "r²SCAN": [4.759, 4.759, 12.996]}, "volume_per_atom_Å3": {"HSE06": 8.46, "DD-r²SCAN": 8.29, "r²SCAN": 8.5}, "bulk_modulus_GPa": {"HSE06": 258, "DD-r²SCAN": 277, "r²SCAN": 255}, "elastic_constants_in_HSE06_GPa": {"C11": 500, "C12": 166, "C13": 121, "C14": 21, "C24": -21, "C33": 503, "C44": 150, "C56": 21, "C66": 167}, "band_gap_eV": {"HSE06": 8.17, "DD-r²SCAN": 10.51, "r²SCAN": 7.15}, "gap_under_pressure_meV_per_GPa": {"HSE06": 51.3, "DD-r²SCAN": 50.2, "r²SCAN": 49.6, "G₀W₀": 56.8}, "dipole_to_add_per_unit_charge_for_the_conduction_band_in_HSE06_eV": [17.6, 17.6, 5.3, 0.0, 0.0, 0.0]}, "states": [{"charge": 0, "net_spin_μB": 0, "structure_in_HSE06": {"point_group_within_0.1_Å": "1", "in_words": "One C lies between the sites, with 1 N at 1.29 Å and 2 O at 1.35 Å. One N has 1 C at 1.29 Å and 1 Al at 1.94 Å, and lies 0.30 Å from a site of O, which in the perfect crystal has 4 neighbours at a mean 1.91 Å. A site of Al, which in the perfect crystal has 6 neighbours at a mean 1.91 Å, is empty, with 2 O at 1.58 to 1.60 Å, 1 N at 1.64 Å and 3 O at 2.12 to 2.13 Å from its middle. The host's other largest moves are O by 0.37 Å and O by 0.34 Å.", "nearest_atoms_Å": ["N -0.41 0.78 0.31", "C 0.20 -0.35 0.28", "O -0.45 -1.53 0.31", "O 1.54 -0.46 0.30", "Al -2.18 0.91 1.09", "O 1.00 -1.76 -2.04", "O -1.34 -0.45 -2.05", "O 0.99 0.92 -2.06"]}, "Bader_charges_and_volumes_in_HSE06": "C +1.98 e and 3.3 Å³; N -1.75 e and 11.9 Å³; the perfect host's Al +2.59 e and 3.1 Å³; the perfect host's O -1.72 e and 12.0 Å³", "elastic_dipole_eV": {"HSE06": [-1.9, -4.5, 10.0, 0.5, 0.0, -0.4], "DD-r²SCAN": [-2.2, -4.8, 10.3, 0.4, -0.1, -0.3], "r²SCAN": [-2.0, -4.5, 9.8, 0.4, -0.1, -0.3]}, "relaxation_volume_Å3": {"HSE06": 0.9, "DD-r²SCAN": 0.8, "r²SCAN": 0.9}, "slopes_of_the_formation_energy": {"meV_per_%_of_biaxial_strain": {"(0 0 1)": {"HSE06": 112, "DD-r²SCAN": 120, "r²SCAN": 111}}, "meV_per_%_of_strain_under_uniaxial_stress": {"[1 0 0]": {"HSE06": 24, "DD-r²SCAN": 26, "r²SCAN": 24}, "[0 1 0]": {"HSE06": 42, "DD-r²SCAN": 46, "r²SCAN": 43}, "[1 1 0]": {"HSE06": 52, "DD-r²SCAN": 54, "r²SCAN": 50}}}}, {"charge": -2, "net_spin_μB": 0, "structure_in_HSE06": {"point_group_within_0.1_Å": "1", "in_words": "One C has 1 N at 1.21 Å, and lies 0.67 Å from a site of Al, which in the perfect crystal has 6 neighbours at a mean 1.91 Å. One N has 1 C at 1.21 Å and 2 Al at 1.91 to 2.01 Å, and lies on a site of O, which in the perfect crystal has 4 neighbours at a mean 1.91 Å.", "nearest_atoms_Å": ["N -0.25 0.49 0.26", "C 0.25 -0.49 -0.26", "Al -1.95 0.38 1.12", "Al 0.53 1.81 1.56"]}, "Bader_charges_and_volumes_in_HSE06": "C +1.05 e and 7.3 Å³; N -2.05 e and 12.1 Å³", "elastic_dipole_eV": {"HSE06": [25.1, 20.7, 8.2, -2.2, -0.4, 3.9], "DD-r²SCAN": [26.7, 22.0, 8.9, -2.3, -0.4, 4.2], "r²SCAN": [24.6, 20.1, 7.6, -2.1, -0.4, 3.8]}, "relaxation_volume_Å3": {"HSE06": 11.0, "DD-r²SCAN": 10.9, "r²SCAN": 10.7}, "relaxation_volume_with_the_Fermi_level_at_the_conduction_band_Å3": {"HSE06": -5.4, "DD-r²SCAN": -5.2, "r²SCAN": -5.2}, "slopes_of_the_formation_energy": {"meV_per_%_of_biaxial_strain": {"(0 0 1)": {"HSE06": -418, "DD-r²SCAN": -444, "r²SCAN": -411}}, "meV_per_%_of_strain_under_uniaxial_stress": {"[1 0 0]": {"HSE06": -180, "DD-r²SCAN": -191, "r²SCAN": -178}, "[0 1 0]": {"HSE06": -86, "DD-r²SCAN": -92, "r²SCAN": -85}, "[1 1 0]": {"HSE06": -174, "DD-r²SCAN": -187, "r²SCAN": -172}}}}], "levels": [{"transition": "(0/-2)", "above_the_valence_band_eV": {"HSE06": 5.42, "DD-r²SCAN": 6.53, "r²SCAN": 4.48}, "growth_of_its_distance_from_the_valence_band_meV_per_GPa": {"HSE06": 31, "DD-r²SCAN": 32, "r²SCAN": 31}, "growth_of_its_distance_from_the_conduction_band_meV_per_GPa": {"HSE06": 20, "DD-r²SCAN": 19, "r²SCAN": 19}}], "agreement_of_the_methods": "Each of the defect's volumes and slopes has 3 methods. Of the 13 that aren't close to zero, they agree on every sign, and their range is a median 7% of the largest size. They agree on the order of the charges' volumes.", "series_in_HSE06": {"hydrostatic_pressure": {"volume_change_%": [-1.5, 0.0, 1.5], "pressure_GPa": [3.99, 0.0, -3.74], "band_gap_eV": [8.369, 8.17, 7.973], "charge_0": {"change_in_formation_energy_meV": [18, 0, -28], "mean_distance_from_C_to_its_1_nearest_N_Å": [1.286, 1.29, 1.293], "mean_distance_from_N_to_its_1_nearest_C_Å": [1.286, 1.29, 1.293]}, "charge_-2": {"change_in_formation_energy_meV": [259, 0, -266], "mean_distance_from_C_to_its_1_nearest_N_Å": [1.212, 1.21, 1.208], "mean_distance_from_N_to_its_1_nearest_C_Å": [1.212, 1.21, 1.208]}, "(0/-2)_above_the_valence_band_eV": [5.545, 5.425, 5.305]}, "biaxial_strain_on_(0 0 1)": {"strain_%": [-2.0, -1.0, 0.0, 1.0, 2.0], "stress_GPa": [-13.01, -6.29, 0.0, 5.88, 11.37], "volume_change_per_unit_strain": 1.52, "band_gap_eV": [8.594, 8.408, 8.17, 7.843, 7.519], "rise_of_the_valence_top_beyond_its_mean_slope_meV": [222, 88, 0, -2, -6], "charge_0": {"change_in_formation_energy_meV": [-258, -121, 0, 104, 189], "mean_distance_from_C_to_its_1_nearest_N_Å": [1.28, 1.285, 1.29, 1.294, 1.3], "mean_distance_from_N_to_its_1_nearest_C_Å": [1.28, 1.285, 1.29, 1.294, 1.3]}, "charge_-2": {"change_in_formation_energy_meV": [330, 227, 0, -427, -872], "mean_distance_from_C_to_its_1_nearest_N_Å": [1.214, 1.212, 1.21, 1.208, 1.206], "mean_distance_from_N_to_its_1_nearest_C_Å": [1.214, 1.212, 1.21, 1.208, 1.206]}, "(0/-2)_above_the_valence_band_eV": [5.719, 5.599, 5.425, 5.159, 4.894]}, "uniaxial_stress_along_[1 0 0]_unless_another_is_named": {"strain_%": [-1.0, 0.0, 1.0], "stress_GPa": [-4.3, 0.0, 4.23], "volume_change_per_unit_strain": 0.53, "band_gap_eV": [8.242, 8.17, 8.053], "rise_of_the_valence_top_beyond_its_mean_slope_meV": [40, 0, 0], "charge_0": {"direction": ["[1 1 0]", null, "[1 0 0]"], "change_in_formation_energy_meV": [-54, 0, 20], "mean_distance_from_C_to_its_1_nearest_N_Å": [1.29, 1.29, 1.292], "mean_distance_from_N_to_its_1_nearest_C_Å": [1.29, 1.29, 1.292]}, "charge_-2": {"direction": ["[0 1 0]", null, "[1 0 0]"], "change_in_formation_energy_meV": [1, 0, -186], "mean_distance_from_C_to_its_1_nearest_N_Å": [1.21, 1.21, 1.209], "mean_distance_from_N_to_its_1_nearest_C_Å": [1.21, 1.21, 1.209]}, "(0/-2)_above_the_valence_band_eV": [5.452, 5.425, 5.321]}}, "run_times": ["HSE06 relaxation and search for lower states of the perfect supercell, in the DFT code (190 atoms): 35 s on one H200.", "HSE06 relaxation and search for lower states, in the DFT code, 2 runs (190 atoms): 26 to 30 s each on one H100.", "HSE06 relaxations and searches for lower states under strain of the perfect supercell, in the DFT code (190 atoms): 43 s on one H100.", "HSE06 relaxations and searches for lower states under strain of the perfect supercell, in the DFT code, 4 runs (190 atoms): 38 to 74 s each on one H200.", "HSE06 relaxations and searches for lower states under strain, in the DFT code, 2 runs (190 atoms): 155 to 195 s each on one H100.", "DD-r²SCAN relaxation and search for lower states of the perfect supercell, in the DFT code (190 atoms): 36 s on one H200.", "DD-r²SCAN relaxation and search for lower states, in the DFT code, 2 runs (190 atoms): 38 to 60 s each on one H100.", "r²SCAN relaxation and search for lower states of the perfect supercell, in the DFT code (190 atoms): 118 s on 8 vCPUs (AMD EPYC).", "r²SCAN relaxation and search for lower states, in the DFT code, 2 runs (190 atoms): 93 to 357 s each on 8 vCPUs (AMD EPYC, Intel Xeon)."]}